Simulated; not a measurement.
{"formula": "Sc5Au2In4", "space_group": "Pbam", "property": "orbital make-up of the electronic states", "method": {"name": "r²SCAN, with Löwdin's projections of the states", "program": "our DFT code", "known_error": "In our tests on 61 crystals, our DFT code and VASP agreed within 0.05 eV on a centre and 1 point on a share nine times in ten, but another choice of orbitals often changes a share by 10 to 60% of itself, and typically moves a centre by 0.1 eV, or by 0.3 for an early metal's d and 0.7 for a metal's p."}, "notes": ["Our DFT code projects the states on free atoms' orbitals, made orthogonal by Löwdin's method, and our own script averages over energy, so counts and shares are approximate.", "A shell's centre is the mean energy of the middle 80% of its filled states, over all its element's atoms, and its marks are the means around their 10% and 90% points. Its count includes its share of the bonds, so a formally empty shell has one too.", "Energies are from the Fermi level, and states are counted down to −12 eV, or −17 for Sc 3d, In 5s and In 5p. A shell may have gaps between its marks, so its centre is a mean and needn't be a level. Weight in a distant band can pull a mark far out, and the centre too.", "Densities of states are of both spins, and are converged to about 5%, except beside narrow peaks and in dips. Those at the Fermi level are averaged over about 0.1 eV, so beside a steep edge they take in its tail.", "The rest of the states lies in shells that aren't named, such as most elements' outer s, or in no orbital, as between the atoms. Most metals' empty p shells aren't projected on, so their neighbours' counts and shares take in part of that weight.", "The d shell of Sc is wide enough to take in part of the neighbours' states, so its weight in the filled states and at the Fermi level can be too high.", "These states are calculated without spin–orbit coupling, which would split Au 5d and In 5p."], "caution": "The crystal's structure or ground state is in some doubt; see the notes after the results.", "structure": {"cell": {"a": 7.795, "b": 17.616, "c": 3.418}, "sites": [["Sc", "2a", 0, 0, 0], ["Sc", "4g", 0.1268, 0.4224, 0], ["Sc", "4g", 0.2427, 0.2175, 0], ["Au", "4h", 0.0344, 0.3048, 0.5], ["In", "4h", 0.0767, 0.8532, 0.5], ["In", "4h", 0.2075, 0.5659, 0.5]], "relaxed_in": "r²SCAN", "starting_structure": "a guess, made by putting other elements into another crystal's structure, and relaxing or resizing it with learned potentials"}, "values": {"filled_shells": {"Sc 3d": {"electrons_per_atom": 1.9, "centre_eV": -1.95, "lower_mark_eV": -5.7, "upper_mark_eV": -0.2}, "Au 5d": {"electrons_per_atom": 9.5, "centre_eV": -5.59, "lower_mark_eV": -6.3, "upper_mark_eV": -4.7}, "In 5s": {"electrons_per_atom": 1.2, "centre_eV": -6.02, "lower_mark_eV": -8.1, "upper_mark_eV": -2.8}, "In 5p": {"electrons_per_atom": 2.5, "centre_eV": -2.67, "lower_mark_eV": -6.3, "upper_mark_eV": -0.7}}, "states_at_the_fermi_level_per_eV_per_atom": 0.55, "mean_states_per_eV_per_atom_in_ranges_from_the_fermi_level": {"−1.5 to 0 eV": 0.54, "−0.3 to 0 eV": 0.53, "0 to 0.3 eV": 0.52, "0 to 1.5 eV": 0.88}, "shares_at_the_fermi_level_percent": {"Sc 3d": 70, "In 5p": 15, "Au 5d": 3, "In 5s": 2, "the rest": 10}, "states_at_the_fermi_level_per_eV_per_atom_of_its_element": {"Sc 3d": 0.84, "Au 5d": 0.076, "In 5s": 0.025, "In 5p": 0.23}}, "ground_state": {"method": "r²SCAN", "program": "our DFT code", "energy_above_hull_meV_per_atom": 0, "magnetic_order": "antiferromagnetic", "kind_of_order_is_decided_in_this_method": false}, "notes_on_the_results": {"notes": ["Within 1.5 eV of the Fermi level the density of states, per eV and atom and averaged over about 0.1 eV, is highest (1.49) at the upper end of that range. Within 1.5 eV of the Fermi level it is lowest (0.48) at −0.45 eV.", "The remaining notes are on the crystal's structure and ground state.", "The magnetic order is undecided, since the lowest states are too close to rank with confidence. DFT often gives a metal weak moments that the real one lacks, so this one's may not be real."]}, "run_times": {"this_property": ["Our DFT code, r²SCAN single point with density of states (22 atoms, 150 k-points, 684-point k-mesh for the density of states, spin-polarised): 12 min on 16 vCPUs (Intel Xeon)."]}}